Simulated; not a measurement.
{"title": "Diffusion of Si through NbC, as an interstitial", "series": ["Guests in NbC, between the sites", "Si in conducting carbides, between the sites"], "method": "Plane-wave PAW DFT in our DFT code, in a neutral periodic cell of the ideal crystal, of fixed size, at 0 K, with no zero-point energy or spin–orbit coupling. The learned potential PET-OMat-S 1.0 proposed starting structures, and gives none of the values. r²SCAN relaxed them with quicker settings: a 2×2×2 k-mesh, a smearing of 0.2 eV, coarser grids, larger cores for a host's late metals, and plane waves that fade out around 390 eV. r²SCAN's energies are single points at those structures, on a 5×5×5 mesh (interpolated from a coarser one) with that cutoff at 390 eV and a search for lower electronic and magnetic states, and are extrapolated from a smearing of 0.1 eV to none. PBEsol, RPBE and optB86b-vdW gave single points on the coarse mesh, with spin only where r²SCAN has moments and with those structures stretched to each one's own lattice, and take r²SCAN's correction for the mesh. HSE06 did likewise at r²SCAN's lattice, for r²SCAN's lowest form and highest saddle alone, though a hybrid on so coarse a mesh is unreliable in a conductor.", "search": "The potential found 4 forms and tried 37 paths between them. r²SCAN then made 9 relaxations, screened the saddles that could matter by single points, and made 2 climbing-image elastic bands, from bent starts. No saddle's vibrations were calculated. The search lets the guest push out a host atom that stays near, but adds no other defect to the ideal crystal. This is diffusion through the perfect lattice, while in a real film grain boundaries are often much faster.", "definitions": "The migration barrier is the highest saddle of the lowest path found on which the guest can travel without end, over the defect's lowest form. The highest saddle over the guest's own element is the solution energy plus the barrier. The guest comes from diamond-cubic Si. The host's formation energy takes its carbon from diamond. A relaxation volume is by how much the defect would swell a free crystal, and directions are on the conventional cell's three axes.", "known_errors": "Interstitials' barriers in compounds haven't been checked against measurements. In tests, a final mesh 1.6 times as dense moved 9 barriers by 0.01 eV on average (0.4% of their size, and 0.03 eV at most), and 21 vacancies' formation energies by 0.03 eV on average (1.4% of their size, and 0.13 eV at most). Cells of twice the size moved 14 barriers by 0.09 eV on average (3.0% of their size, and 0.39 eV at most), and 12 vacancies' formation energies by 0.07 eV on average (2.3% of their size, and 0.29 eV at most). VASP in our DFT code's place moved 7 barriers by 0.01 eV on average (0.3% of their size, and 0.02 eV at most), and 4 vacancies' formation energies by 0.01 eV on average (0.3% of their size, and 0.02 eV at most). The search can miss a lower path or form. Of 53 routes that a test searched again, twice as hard and with other potentials, 4 ended with a saddle or a resting form over 0.1 eV lower, and 2 with one that much higher, by up to 23% of the barrier. ", "host": {"name": "NbC", "structure": "rock salt", "space_group": "Fm-3m (225)", "r²SCAN lattice constants, Å": [4.482, 4.482, 4.482], "r²SCAN bulk modulus, GPa": 311, "supercell": "128 sites, at least 12.68 Å from their images", "formation energy, eV per atom": {"r²SCAN": -0.69, "PBEsol": -0.63, "RPBE": -0.61, "optB86b-vdW": -0.65}, "r²SCAN mean Bader charges, e": {"Nb": 1.85, "C": -1.85}, "r²SCAN chemical potentials, in eV from the pure elements'": {"Nb-rich (where C vacancies cost nothing)": {"Nb": -1.32, "C": -0.06}, "C-rich": {"Nb": -1.38, "C": 0.0}}}, "values": {"migration barrier, eV": {"r²SCAN": 3.04, "PBEsol": 3.0, "RPBE": 2.85, "optB86b-vdW": 2.91, "HSE06": 3.04}, "solution energy, eV": {"r²SCAN": 6.04, "PBEsol": 6.05, "RPBE": 5.95, "optB86b-vdW": 6.14}, "highest saddle over the guest's own element, eV": {"r²SCAN": 9.08, "PBEsol": 9.06, "RPBE": 8.8, "optB86b-vdW": 9.05}, "directions": "That barrier is for travel in all three dimensions.", "agreement": "r²SCAN, PBEsol, RPBE and optB86b-vdW put the migration barrier from 2.85 to 3.04 eV, a spread of 6% of r²SCAN's value."}, "rates": {"about": "Each is log₁₀ of a rate in s⁻¹, as ν exp(−E/kT) with that functional's energy. ν is 10 THz, the frequency in a sine-shaped well of the limiting hop's r²SCAN height, length and mass. That leaves out the entropy and the number of equivalent hops, which can add two or more decades, and an error of 0.1 eV is 0.75 decades at 400 °C.", "one interstitial's passages over the highest saddle": {"100 °C": {"r²SCAN": -28.1, "PBEsol": -27.5, "RPBE": -25.5, "optB86b-vdW": -26.3}, "400 °C": {"r²SCAN": -9.8, "PBEsol": -9.5, "RPBE": -8.4, "optB86b-vdW": -8.8}, "800 °C": {"r²SCAN": -1.3, "PBEsol": -1.1, "RPBE": -0.4, "optB86b-vdW": -0.6}}}, "the lowest form, in r²SCAN": {"form": "The guest lies off the sites, 1.94 Å from the nearest.", "guest's nearest atoms' distances, Å": {"C": [1.86, 1.86, 1.86, 1.86], "Nb": [2.35, 2.35, 2.35, 2.35]}, "guest's Bader charge, e": 2.54, "guest's Bader volume, Å³": 3.8, "guest's moment, μB": 0.0, "relaxation volume, Å³": 16.6, "atoms around the guest (x y z from it, Å)": "C -1.07 -1.07 -1.07; C 1.08 1.08 -1.08; C -1.08 1.08 1.08; C 1.08 -1.08 1.08; Nb -1.35 1.37 -1.35; Nb 1.37 -1.35 -1.35; Nb -1.35 -1.35 1.37; Nb 1.36 1.36 1.36"}, "the highest saddle, in r²SCAN": {"on a hop in which": "the guest moves 2.23 Å", "guest's nearest atoms' distances, Å": {"C": [1.75, 1.75], "Nb": [2.16]}, "guest's Bader charge, e": 2.27, "guest's Bader volume, Å³": 5.3, "guest's moment, μB": 0.0, "relaxation volume, Å³": 19.6, "atoms around the guest (x y z from it, Å)": "C 0.00 0.85 1.53; C 0.00 -1.53 -0.85; Nb 0.00 1.53 -1.53; Nb 0.00 -1.65 1.65; C 2.05 0.89 -0.89; C -2.05 0.89 -0.89; Nb -2.31 -1.41 -0.89; Nb 2.31 0.89 1.41; Nb -2.31 0.89 1.41; Nb 2.31 -1.41 -0.89; C -2.24 -1.40 1.40; C 2.24 -1.40 1.40; Nb -0.01 3.19 1.40; Nb 0.01 -1.40 -3.19"}, "path": {"about": "Energies here are r²SCAN's with the quicker settings, over form A, which is the lowest with the final ones. These hops can be repeated without end, and each round advances the guest by 2.24 Å along [1 0 0] on average.", "forms": {"A": {"energy, eV": 0.0, "form": "The guest lies off the sites, 1.94 Å from the nearest."}}, "hops": [{"from": "A", "to": "A", "in which": "the guest moves 2.23 Å", "top, eV": 3.02}]}, "notes_on_the_results": {"doubts": ["In PBEsol and RPBE, unlike r²SCAN, this ideal crystal would gain by forming vacancies or its elements at any chemical potentials, so they have no values at the limits. In PBEsol that may come only from a slight distortion of the perfect supercell."]}, "run_times": ["r²SCAN relaxation of the perfect supercell, in our DFT code (128 atoms): 99 s on 16 vCPUs (AMD EPYC).", "r²SCAN single points at the full cutoff, on the fine mesh with a search for lower electronic states, and on the coarse mesh, in our DFT code, 3 runs (128 to 129 atoms): 658 to 945 s each on 16 vCPUs (AMD EPYC, Intel Xeon).", "single points in PBEsol, RPBE, optB86b-vdW, in our DFT code, 2 runs (128 to 129 atoms): 96 to 323 s each on 8 vCPUs (AMD EPYC).", "relaxations of a reference crystal or molecule in each functional, in our DFT code, 8 runs (1 to 8 atoms): 4 to 12 s each on 8 vCPUs (AMD EPYC).", "a search for forms and paths with the learned potential PET-OMat-S 1.0, which only proposes structures (129 atoms): 563 s on 8 vCPUs (AMD EPYC).", "a stretch of the search for the lowest path, which is many r²SCAN relaxations and elastic bands, in our DFT code (129 atoms): 1,410 s on 16 vCPUs (AMD EPYC).", "single points in HSE06, in our DFT code (129 atoms): 45 s on one H100."]}